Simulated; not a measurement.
{"formula": "Sr2SnS4", "space_group": "Pnma", "property": "orbital make-up of the electronic states", "method": {"name": "r²SCAN+rVV10, with Löwdin's projections of the states", "program": "our DFT code", "known_error": "In our tests on 61 crystals, our DFT code and VASP agreed within 0.05 eV on a centre and 1 point on a share nine times in ten, but another choice of orbitals often changes a share by 10 to 60% of itself, and typically moves a centre by 0.1 eV, or by 0.3 for an early metal's d and 0.7 for a metal's p."}, "notes": ["Our DFT code projects the states on free atoms' orbitals, made orthogonal by Löwdin's method, and our own script averages over energy, so counts and shares are approximate.", "A shell's centre is the mean energy of the middle 80% of its filled states, over all its element's atoms, and its marks are the means around their 10% and 90% points. Its count includes its share of the bonds, so a formally empty shell has one too.", "Energies are from the valence-band top, and states are counted down to −17 eV. A shell may have gaps between its marks, so its centre is a mean and needn't be a level. Weight in a distant band can pull a mark far out, and the centre too.", "The shares of the highest filled and the lowest empty state are means over any states that are degenerate with them. Those within 0.3 eV can differ, since a flatter band nearby can outweigh that state.", "The rest of the states lies in shells that aren't named, such as most elements' outer s, or in no orbital, as between the atoms. Most metals' empty p shells aren't projected on, so their neighbours' counts and shares take in part of that weight.", "The empty d shell of Sr is projected on for the shares, and not for the counts.", "The d shell of Sr is wide enough to take in part of the neighbours' states, so its weight in the filled states can be too high.", "These states are calculated without spin–orbit coupling, which would split Sn 5p.", "The remaining notes are on the crystal's structure and ground state.", "The gap in r²SCAN+rVV10 is typically 20 to 30% too narrow, by our tests."], "values": {"filled_shells": {"Sn 5s": {"electrons_per_atom": 1.1, "centre_eV": -7.67, "lower_mark_eV": -12.1, "upper_mark_eV": -5.5}, "Sn 5p": {"electrons_per_atom": 2.0, "centre_eV": null, "lower_mark_eV": null, "upper_mark_eV": -2.1}, "S 3p": {"electrons_per_atom": 5.1, "centre_eV": -1.15, "lower_mark_eV": -3.2, "upper_mark_eV": -0.3}}, "shares_within_0.3_eV_of_the_valence_band_top_percent": {"S 3p": 94, "Sr 4d": 3, "the rest": 2}, "shares_within_0.3_eV_of_the_conduction_band_bottom_percent": {"Sn 5s": 32, "S 3p": 31, "Sr 4d": 22, "Sn 5p": 1, "the rest": 15}, "shares_of_the_highest_filled_state_percent": {"S 3p": 97, "Sr 4d": 1, "the rest": 2}, "shares_of_the_lowest_empty_state_percent": {"S 3p": 25, "Sn 5s": 24, "Sr 4d": 12, "Sn 5p": 1, "the rest": 39}}, "structure": {"cell": {"a": 14.446, "b": 8.673, "c": 6.719}, "sites": [["Sr", "4a", 0, 0, 0], ["Sr", "4c", 0.2249, 0.25, 0.4839], ["Sn", "4c", 0.4049, 0.25, 0.9131], ["S", "4c", 0.058, 0.25, 0.7305], ["S", "4c", 0.4072, 0.25, 0.2661], ["S", "8d", 0.1702, 0.5337, 0.2571]], "relaxed_in": "r²SCAN+rVV10", "starting_structure": "a guess, made by putting other elements into another crystal's structure, and relaxing or resizing it with learned potentials"}, "ground_state": {"method": "r²SCAN+rVV10", "program": "our DFT code", "energy_above_hull_meV_per_atom": 22, "magnetic_order": "none"}, "notes_on_the_results": {"notes": ["Part of Sn 5p lies far down, among the s bands, which pull its lower mark down to −11.1 eV, and can pull its centre too, which comes out at −4.95 eV, so neither is given as a value."]}, "run_times": {"this_property": ["Our DFT code, r²SCAN+rVV10 single point with density of states, 2 runs (28 atoms, 36 k-points, 252-point k-mesh for the density of states): 81 to 88 s each on 16 vCPUs (AMD EPYC).", "Of these, the runs added for the analysis of the shells (methods run: r²SCAN+rVV10) used 23 vCPU-minutes.", "Of these, the runs added for the analysis of the band edges (methods run: r²SCAN+rVV10) used 22 vCPU-minutes.", "A calculation may also rest on runs that weren't added for it."]}}